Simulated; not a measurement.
{"property": "local vibrational modes of a defect", "host": "monoclinic HfO₂", "formula": "HfO2", "defect": "C on a site of O paired with an interstitial H", "symbol": "C_O–H_i", "charge": "-1", "space_group_of_the_host": "P2_1/c", "series": ["Local modes of an interstitial H paired with another defect, in monoclinic HfO₂", "Local modes of C_O–H_i in monoclinic HfO₂, by charge", "Local modes of C_O–H_i(-1) across hosts"], "method": "Every value is calculated by DFT, and not measured, in the plane-wave PAW program VASP 6.6.1, and is in the meta-GGA r²SCAN unless it's under another method's name. The cell has 96 sites, on the lattice of r²SCAN in our DFT code, with one mean-value k-point, a cutoff of 500 eV and the PAW files C_GW_new, H_GW, Hf_sv_GW and O_GW_new. Its charge has a uniform background, and its forces no correction for that. Each run began with a rough one in PBEsol, from neutral atoms, whose mismatch in charge can set off a BRMIX warning there. The form and spin that it starts from were the lowest at this charge in HSE06, in a search of many sites, shapes and spins in our DFT code, on an earlier build, in which this charge is stable for some Fermi levels. That leaves out states whose carrier spreads into the host's bands. Such a search misses a lower form in about 4% of cases. r²SCAN relaxed that start, and moved each light atom (H#2 and C#1) by ±0.02 Å along three axes. The other force constants began as the perfect supercell's in r²SCAN, with guessed springs for new bonds. Those that a local mode needs were then calculated, by further moves along it, until at least 95% of it lay along calculated moves. That analysis is by our own code. To compare methods, the screened hybrid HSE06 and the GGAs PBEsol and RPBE were each set to relax the defect in that cell, and to move it there along the highest of those modes, up to three (only the highest of a degenerate set), allowing for a small change in their shape. All keep that one lattice. Each method's own would change its values. A stretch's anharmonic levels solve Schrödinger's equation on r²SCAN's curve along that mode alone. That leaves out its coupling to bends, rotation and the neighbours' own motion, which matters most for H between two atoms or in a strong hydrogen bond. There is no dispersion term, spin–orbit coupling, temperature or zero-point expansion of the lattice.", "lab_check": "For modes of H, r²SCAN passed a check against 43 measured lines, mostly stretches, in Si, Ge, III–V and II–VI compounds and oxides. Taking the anharmonic fundamental where one is given, it was 3.3% off on average and 12% at worst, and its changes between defects in one host were 15% off, with the right sign in all 61 that were over 3%. Ten of those stretches have only a harmonic value, which was 5% too high on average. With the same anharmonic shifts, HSE06 was about 4% off (mostly too high), PBEsol 6% (mostly too low) and RPBE 3%. For modes of heavier atoms, r²SCAN passed a check against 45 measured lines in semiconductors, with none in an oxide. It found no mode for one. Its harmonic values of the rest were 2.0% off on average and 9% at worst, and its changes between defects in one host were 8% off, with the right sign in 269 of the 270 that were over 3%. HSE06 was about 2% off, and PBEsol and RPBE 3 to 4% too low. Over both H and heavier atoms, 45 isotope shifts were 4.6% off. Most of the measured lines were read in abstracts, reviews and tables, and no mode in a gap of the host's bands was among them.", "known_error": "In 95 defects in oxides, nitrides and other crystals with wide gaps, a cell of about twice this size changed local modes by 0.5% on average and 2.6% at most, but for one that relaxed otherwise. A 2×2×2 k-mesh changed those of about 120 defects by 0.2% on average and 3% at most. Harder PAW files at 950 eV changed 115 defects' modes by 0.5% on average and 7% at most. Moving every atom changed three defects' by at most 0.2%. A mode near a band's edge can count as local in one cell and not in another, and one can be missed if it's weakly localised, above all in a gap, or if it lies mostly on a displaced neighbour. Under 1,000 cm⁻¹ HSE06's values, which come from its forces, are now and then rough. ", "definitions": "A local mode here lies outside the perfect crystal's phonon bands (over 1% above their top, or in a gap and 2.5% clear of them), and has at least 30% of its kinetic energy on the light atoms and their neighbours. The defect's other atoms may have modes of their own, which are given apart, and only where they were calculated and lie over 2% above the bands. The point group is that of the atoms within about 3 Å of the defect, to 0.05 Å. Modes that it makes degenerate are given as one, at their mean, since the cell's shape and its k-points can split them, and can lower the point group too. Wavenumbers are harmonic unless they're called anharmonic, and are for each element's commonest isotope. Whether a mode shows in infrared absorption or Raman scattering isn't calculated. A light atom's force constants and own wavenumbers are with every other atom held, along its three principal axes, and aren't lines of a spectrum. Its quartiles are those of the wavenumbers among which its kinetic energy along that axis is shared once all atoms move. Inside the host's bands these are rough, since they rest mostly on the perfect crystal's force constants, and are no sharp lines. A small v is a vacancy.", "structure_in_r²SCAN": {"shape": "One C lies on a 4-fold site of O, with 1 H at 1.11 Å, 4 Hf at 2.16 to 2.24 Å and 4 O at 2.65 to 2.76 Å. One H lies between the sites, with 1 C at 1.11 Å, 3 Hf at 2.17 to 2.50 Å and 5 O at 2.19 to 2.58 Å. Those two atoms are 1.11 Å apart.", "point_group": "C1", "atoms_Å": {"C#1": "0.000 0.000 0.000", "H#2": "0.911 0.497 -0.386", "Hf#3": "-1.581 -1.098 0.970", "Hf#4": "0.528 1.466 1.516", "Hf#5": "0.956 -1.625 -1.184", "Hf#6": "-1.216 0.999 -1.600", "O#7": "0.361 -0.142 -2.656", "O#8": "-0.609 2.568 -0.189", "O#9": "-2.450 -0.483 -0.886"}, "largest_force_left_eV/Å": 0.007}, "electrons_in_r²SCAN": {"net_spin_μB": 0, "least_gap_within_one_spin_at_the_k_point_eV": 3.37, "energies_of_other_net_spins_above_it_unrelaxed_eV": {"2 μB": 3.41}}, "top_of_the_host's_phonon_bands_in_r²SCAN": "820 cm⁻¹, from the force constants of a perfect cell of 144 sites. Those lack the long-range field of the longest longitudinal optical waves, which may lie higher, or in a gap. Without that field a gap among the optical bands can also close, and a mode in it then isn't listed.", "local_modes": [{"r²SCAN_wavenumber_cm⁻¹": 2922, "degeneracy": 1, "lies": "256% above the host's phonon bands", "motion": "It mainly stretches C#1–H#2.", "shares_of_its_kinetic_energy": {"H#2": 0.92, "C#1": 0.08}, "moves_for_a_longest_of_1": {"C#1": "-0.07 -0.04 0.03", "H#2": "0.83 0.44 -0.35"}, "changes_of_bonds_with_those_moves": {"C#1–H#2": 1.08, "H#2–Hf#4": 0.26, "H#2–Hf#5": 0.27, "H#2–Hf#6": 0.44}, "isotopes_in_r²SCAN": [{"change": "D in place of H at H#2", "wavenumber_cm⁻¹": 2150, "shift_cm⁻¹": -772.1, "ratio_of_H's_to_D's": 1.359}, {"change": "¹³C in place of ¹²C at C#1", "wavenumber_cm⁻¹": 2913, "shift_cm⁻¹": -8.8}], "anharmonic_in_r²SCAN": {"fundamental_cm⁻¹": 2793, "change_from_the_harmonic_%": -4.4, "first_overtone_cm⁻¹": 5459, "fundamental_with_D_cm⁻¹": 2080, "ratio_of_H's_to_D's": 1.343, "change_in_C#1–H#2_in_Å_and_energy_in_eV": ["-0.284 2.161", "-0.142 0.392", "0.000 0.000", "0.142 0.224", "0.284 0.698", "0.425 1.245"]}, "by_method_cm⁻¹": {"r²SCAN": 2922, "HSE06": 2942, "PBEsol": 2795, "RPBE": 2866}, "methods'_range_as_%_of_their_mean": 5.1}, {"r²SCAN_wavenumber_cm⁻¹": 1101, "degeneracy": 1, "lies": "34% above the host's phonon bands", "motion": "H#2 moves across its bond to C#1: a bend, or wag.", "shares_of_its_kinetic_energy": {"H#2": 0.97}, "moves_for_a_longest_of_1": {"H#2": "0.10 -0.71 -0.70"}, "changes_of_bonds_with_those_moves": {"H#2–Hf#4": 0.95, "H#2–Hf#5": -0.91, "H#2–Hf#6": -0.12}, "isotopes_in_r²SCAN": [{"change": "D in place of H at H#2", "no_value": "It then mixes with other modes, or no longer counts as local."}], "by_method_cm⁻¹": {"r²SCAN": 1101, "HSE06": 1106, "PBEsol": 1050, "RPBE": 1068}, "methods'_range_as_%_of_their_mean": 5.1}], "light_atoms_in_r²SCAN": [{"atom": "H#2", "neighbours_Å": {"C#1": 1.107, "Hf#4": 2.168, "Hf#5": 2.268, "Hf#6": 2.499}, "principal_axes": [{"axis": "-0.83 -0.44 0.35", "force_constant_eV/Å²": 29.3, "own_wavenumber_cm⁻¹": 2810, "quartiles_cm⁻¹": [2920, 2920, 2920]}, {"axis": "-0.08 0.71 0.70", "force_constant_eV/Å²": 4.42, "own_wavenumber_cm⁻¹": 1092, "quartiles_cm⁻¹": [1100, 1100, 1100]}, {"axis": "-0.56 0.55 -0.62", "force_constant_eV/Å²": 1.08, "own_wavenumber_cm⁻¹": 540, "quartiles_cm⁻¹": [510, 540, 550]}], "harmonic_zero_point_energy_saved_by_D_meV": 79}, {"atom": "C#1", "neighbours_Å": {"H#2": 1.107, "Hf#3": 2.156, "Hf#4": 2.174, "Hf#5": 2.227, "Hf#6": 2.244, "O#8": 2.647, "O#9": 2.65, "O#7": 2.684}, "principal_axes": [{"axis": "-0.80 -0.49 0.34", "force_constant_eV/Å²": 45.9, "own_wavenumber_cm⁻¹": 1019, "quartiles_cm⁻¹": [560, 670, 740]}, {"axis": "-0.12 0.69 0.71", "force_constant_eV/Å²": 23.4, "own_wavenumber_cm⁻¹": 727, "quartiles_cm⁻¹": [670, 770, 800]}, {"axis": "-0.59 0.53 -0.61", "force_constant_eV/Å²": 14.4, "own_wavenumber_cm⁻¹": 571, "quartiles_cm⁻¹": [500, 580, 610]}]}], "bonds_by_method_Å": {"C#1–H#2": {"r²SCAN": 1.107, "HSE06": 1.107, "PBEsol": 1.124, "RPBE": 1.113}}, "host_crystal": {"primitive_cell_Å": ["5.1136 0.0000 -0.0068", "0.0000 5.1816 0.0000", "-0.8647 0.0000 5.2237"], "supercell_matrices": {"96 sites": [[0, 0, -2], [2, 0, 1], [-1, -2, 0]]}}, "run_times": ["r²SCAN relaxation, force constants and local modes, in VASP, in the small cell (97 atoms): 2,451 s on 32 vCPUs (Intel Xeon).", "HSE06 relaxation and displacements, in VASP, in the small cell (97 atoms): 3,487 s on 32 vCPUs (AMD EPYC).", "PBEsol relaxation and displacements, in VASP, in the small cell (97 atoms): 1,093 s on 16 vCPUs (AMD EPYC).", "RPBE relaxation and displacements, in VASP, in the small cell (97 atoms): 1,081 s on 16 vCPUs (AMD EPYC).", "r²SCAN single point at another spin, in VASP, in the small cell (97 atoms): 213 s on 32 vCPUs (AMD EPYC)."]}